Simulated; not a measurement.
{"formula": "Ba5MnN5", "space_group": "C2/m", "property": "magnetic ground state among collinear orders", "method": {"name": "r²SCAN", "program": "dft", "known_error": "On insulators without a U in our tests, it told rightly whether a magnet has a net moment or is an antiferromagnet in 124 of 135, missed measured ordered moments by 0.4 μB on average, and gave an order to 9 of 22 that really have none. Its competing phases and elements may have used any of our builds. Put on one zero, their energies agreed within 0.13 meV per atom in nine of ten, but about one magnetic run in fifty ended in another state."}, "notes": ["The moments are spins alone, and a site's is that within a sphere whose radius is about 0.4 of its atom's shortest bond.", "A label such as N2 counts that element's sites, in the structure's order."], "caution": "Some of these results are doubtful; see the notes after them.", "values": {"magnetic_order": "antiferromagnetic", "kind_of_order_is_decided_in_this_method": true, "net_moment_μB_per_formula_unit": 0.0, "site_moments_μB": {"Mn": [0.74, -0.74], "N2": [0.03, -0.03]}, "list_of_orders": [{"order": "the ground state's order (spins opposed in half of the Mn–Mn pairs at 5.26 Å, none at 5.68 Å and half at 9.00 Å)", "energy_meV_per_magnetic_atom": -14.4}, {"order": "spins opposed in all of the Mn–Mn pairs at 5.26 Å, none at 5.68 Å and none at 9.00 Å", "energy_meV_per_magnetic_atom": -13.4}, {"order": "spins opposed in none of the Mn–Mn pairs at 5.26 Å, all at 5.68 Å and none at 9.00 Å", "energy_meV_per_magnetic_atom": -9.8}, {"order": "spins opposed in all of the Mn–Mn pairs at 5.26 Å, all at 5.68 Å and all at 9.00 Å", "energy_meV_per_magnetic_atom": -5.8}, {"order": "parallel spins", "energy_meV_per_magnetic_atom": 0}]}, "structure": {"cell": {"a": 10.51, "b": 11.713, "c": 9.437, "beta": 111.1}, "sites": [["Ba", "4i", 0.0757, 0, 0.2026], ["Ba", "4i", 0.3345, 0, 0.0086], ["Ba", "4i", 0.3875, 0, 0.6145], ["Ba", "8j", 0.1724, 0.2645, 0.7584], ["Mn", "4g", 0, 0.2428, 0], ["N", "4i", 0.3508, 0, 0.3113], ["N", "8j", 0.0602, 0.3264, 0.1606], ["N", "8j", 0.1293, 0.153, 0.9935]], "relaxed_in": "r²SCAN", "starting_structure": "a guess, made by putting other elements into another crystal's structure, and relaxing or resizing it with learned potentials"}, "ground_state": {"method": "r²SCAN", "program": "dft", "energy_above_hull_meV_per_atom": 0}, "notes_on_the_results": {"notes": ["By their coarse meshes of k-points, the list's energies can be several meV off.", "Spins are opposed in half of the Mn–Mn pairs at 5.26 Å and in none at 5.69 Å. The spins form (1 1 −1) layers 3.3 to 3.4 Å apart, two up and two down.", "This is the lowest state found from 16 collinear starts. The list's distances and energies, per Mn, are from rougher runs with fewer k-points, on the structure relaxed from parallel spins. With the two compared states relaxed and with the full k-points, this state lies 16.0 meV per Mn below parallel spins. The list leaves out further states, from +0.6 up.", "Calculated moments can open a gap as narrow as this crystal's in one that is really a metal, as r²SCAN's do in TaSe₂, though a real gap may also be wider."]}}